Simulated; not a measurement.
{"material": "F-43m GaSb(110) on P2₁/c As₂Se₃(010)", "family": "junctions of semiconductors and insulators", "design": {"substrate": "As2Se3", "film": "GaSb", "fit": 1}, "method": "One abrupt interface between two stoichiometric slabs in vacuum, at 0 K, with the film strained to the substrate. Indices are on the axes of each space group's standard setting. Each crystal was relaxed beforehand in r²SCAN+rVV10 in VASP. The learned potential PET-MAD ranked its faces and endings, and with D3 chose the arrangement, and but for magnetic metals and some other magnets set the film's thinning and inner displacements and each slab's far face, which DFT holds as they are. r²SCAN+rVV10 in our DFT code (PAW, 480 eV, dipole correction) relaxed up to 6 Å on each side of the interface, and the same atoms of each slab alone, for up to three pairs of endings. The values are those of the pair with the highest work of separation less the cost of its two cuts, which is the potential's less what the bare slabs gain in DFT. Band edges are those of the unstrained bulk crystals in HSE06, plus any spin–orbit shift from r²SCAN in VASP, lined up by the atoms' potentials in each slab's middle, and followed to the interface along any field there.", "check_against_measurements": {"summary": "The valence offsets were compared with published measurements on 103 pairs, whatever face was measured, and the conduction offsets on 40, many of them derived from measured gaps. They were 0.91 and 0.93 eV off (root mean square). Half of the valence offsets were within 0.38 eV, but 19 missed by over 1 eV, and the worst by 3.9 eV. Sorted afterwards, those with a face that is said to be made neutral by a partly filled plane, or with a warning of a field, did no better than predicting no change, and those with a gap of over 6 eV were about 1.2 eV off. The work and the dipole are unchecked. About a fifth of the library was added after this comparison: most of its magnets, ordered alloys and semimetals, every crystal of over 24 atoms, and those with Pr, Nd or a noble gas.", "properties": {"valence offset": {"bar": "missed, with a mean error in a change of 0.92 eV, against a bar of 0.35 and 1.76 for predicting no change", "least_change_taken_as_resolved": "0.95 eV"}, "conduction offset": {"bar": "missed, with a mean error in a change of 0.70 eV, against a bar of 0.35 and 1.42 for predicting no change", "least_change_taken_as_resolved": "0.95 eV"}}}, "known_limit": "Our DFT code often warns that a k-mesh, which is shifted off Γ, lacks the crystal's symmetry. For 107 bulk crystals with that warning, the HSE06 gaps were within 0.1 eV of VASP's. Its effect on the slabs is untested.", "warnings": ["Nothing tests how far the two crystals would react in time, or whether this interface could be grown. Other faces, endings or oxygen contents can give very different values."], "substrate": {"formula": "As2Se3", "space_group": "P2_1/c", "lattice_lengths_A": [4.306, 9.982, 12.828], "face": "(010)", "cells_in_the_ending": 1, "outer_planes_before_relaxing": "Se₂, As₂Se at 1.0 Å, As₂Se at 2.2 Å, Se₂ at 3.0 Å", "on_the_relaxed_bare_face": "each element's outermost atom lies at a depth of 0.0 Å for Se and 0.8 Å for As", "hse06_gap_eV": 1.96, "r2scan_rvv10_gap_without_spin_orbit_coupling_eV": 1.47, "spin_orbit_coupling_included": true, "bare_ionisation_energy_eV": 5.66, "bare_electron_affinity_eV": 3.7}, "film": {"formula": "GaSb", "space_group": "F-43m", "lattice_lengths_A": [6.11, 6.11, 6.11], "face": "(110)", "cells_in_the_ending": 1, "outer_planes_before_relaxing": "GaSb, GaSb at 2.2 Å", "on_the_relaxed_bare_face": "each element's outermost atom lies at a depth of 0.0 Å for Sb and 0.8 Å for Ga", "note": "The lattice lengths are the unstrained crystal's, and the bare levels the strained film's.", "hse06_gap_eV": 0.61, "r2scan_rvv10_gap_without_spin_orbit_coupling_eV": 0.49, "spin_orbit_coupling_included": true, "bare_ionisation_energy_eV": 4.54, "bare_electron_affinity_eV": 3.93}, "fit": "2 cells of GaSb(110) on 1 of As₂Se₃(010), with [1-10] along [100], in 52.2 Å² and 94 atoms; the film is strained by −0.1% and −1.1% in the plane and +0.4% along its normal", "values": {"valence_offset_eV": 1.17, "conduction_offset_eV": -0.18, "work_of_separation_J_per_m2": 0.36, "shortest_distance_across_A": 2.66, "interface_dipole_eV": 0.05, "alignment": "straddling (type I), with the lower conduction edge in GaSb and the higher valence edge in GaSb"}, "standard_errors": {}, "definitions": {"valence_offset_eV": "The film's valence edge less the substrate's.", "conduction_offset_eV": "The film's conduction edge less the substrate's.", "work_of_separation_J_per_m2": "The energy to part the interface into two relaxed slabs, with the film still strained.", "shortest_distance_across_A": "The shortest distance between an atom of the substrate and one of the film.", "interface_dipole_eV": "How far joining raises the film's levels against the substrate's, from where a common vacuum level puts them."}, "search": ["the learned potential PET-MAD, with D3's dispersion, relaxed 32 placings, and has a work of separation of 0.42 J/m² for this one", "As₂Se₃ ends, before relaxing and in one cell of its face, in Se₂, As₂Se at 1.0 Å, As₂Se at 2.2 Å, Se₂ at 3.0 Å", "GaSb ends, before relaxing and in one cell of its face, in GaSb, GaSb at 2.2 Å"], "other_endings": [], "bonding": "shortest distance across 2.66 Å (Ga–Se, the film's atom first); contacts within 1.17 times their covalent radii and 0.7 Å of both atoms' shortest: Ga–Se 3.8 per nm² at 2.66–2.69 Å", "structure": {"cell_A": [[4.306, 0.0, 0.0], [-0.109, 12.122, 0.0], [0.0, 0.0, 60.48]], "symbols": "Se Se As As Se Se As As Se Se Se Se As As Se Se As As Se Se Se Se As As Se Se As As Se Se Se Se As As Se Se As As Se Se Se Se As As Se Se As As Se Se Ga Sb Ga Sb Ga Sb Ga Sb Ga Sb Ga Sb Ga Sb Ga Sb Ga Sb Ga Sb Ga Sb Ga Sb Ga Sb Ga Sb Ga Sb Ga Sb Ga Sb Ga Sb Ga Sb Ga Sb Ga Sb Ga Sb", "substrate_atoms": 50, "positions_from_the_learned_potential_A": [[2.31, 10.37, 6.67], [2.38, 4.96, 6.83], [3.85, 12.05, 7.52], [3.94, 3.3, 7.66], [0.33, 7.64, 7.72], [2.53, 1.57, 8.66], [1.75, 9.35, 8.75], [1.75, 6.02, 8.87], [0.17, 11.0, 9.58], [0.22, 4.33, 9.75], [4.12, 7.92, 11.65], [4.18, 1.18, 11.94], [2.62, 6.2, 12.5], [2.61, 2.86, 12.72], [1.81, 10.65, 12.77], [4.01, 4.59, 13.73], [0.4, 8.92, 13.77], [0.52, 0.13, 13.99], [1.97, 7.25, 14.55], [2.02, 1.86, 14.84], [2.17, 10.26, 16.64], [2.23, 4.88, 16.93], [3.68, 11.99, 17.49], [3.8, 3.2, 17.71], [0.18, 7.53, 17.76], [2.39, 1.47, 18.72], [1.59, 9.26, 18.76], [1.58, 5.93, 18.98], [0.02, 10.94, 19.54], [0.07, 4.2, 19.83], [4.12, 7.92, 21.64], [4.18, 1.18, 21.92], [2.62, 6.2, 22.48], [2.61, 2.86, 22.7], [1.81, 10.65, 22.75], [4.01, 4.59, 23.71], [0.4, 8.92, 23.75], [0.52, 0.13, 23.97], [1.97, 7.25, 24.54], [2.02, 1.86, 24.82], [2.34, 10.32, 26.79], [2.34, 4.89, 26.88], [3.85, 11.97, 27.57], [3.89, 3.3, 27.74], [0.35, 7.63, 27.98], [2.44, 1.52, 28.45], [1.79, 9.28, 29.04], [1.8, 5.95, 28.99], [0.05, 10.89, 29.82], [0.25, 4.34, 30.01], [0.26, 0.43, 53.03], [2.41, 1.71, 53.81], [2.38, 2.97, 51.46], [0.22, 4.51, 51.32], [0.15, 12.11, 49.17], [2.4, 1.51, 49.21], [2.38, 3.0, 47.02], [0.23, 4.52, 47.02], [0.15, 12.09, 44.85], [2.41, 1.49, 44.85], [2.38, 3.0, 42.69], [0.23, 4.52, 42.69], [0.15, 12.09, 40.52], [2.41, 1.49, 40.52], [2.38, 3.0, 38.35], [0.23, 4.52, 38.35], [0.13, 12.06, 36.15], [2.39, 1.47, 36.2], [2.4, 2.94, 34.01], [0.22, 4.48, 34.09], [0.42, 0.28, 31.99], [2.57, 1.76, 31.68], [0.21, 6.49, 53.03], [2.36, 7.77, 53.81], [2.33, 9.03, 51.46], [0.17, 10.57, 51.32], [0.2, 6.05, 49.17], [2.35, 7.57, 49.21], [2.33, 9.06, 47.02], [0.17, 10.58, 47.02], [0.2, 6.03, 44.85], [2.35, 7.55, 44.85], [2.33, 9.06, 42.69], [0.17, 10.58, 42.69], [0.2, 6.03, 40.52], [2.35, 7.55, 40.52], [2.33, 9.06, 38.35], [0.17, 10.58, 38.35], [0.22, 6.06, 36.19], [2.37, 7.58, 36.16], [2.32, 9.05, 33.94], [0.18, 10.59, 33.94], [0.05, 6.12, 32.04], [2.21, 7.62, 31.7]], "relaxed_positions_A": [[2.31, 10.37, 6.67], [2.38, 4.96, 6.83], [3.85, 12.05, 7.52], [3.94, 3.3, 7.66], [0.33, 7.64, 7.72], [2.53, 1.57, 8.66], [1.75, 9.35, 8.75], [1.75, 6.02, 8.87], [0.17, 11.0, 9.58], [0.22, 4.33, 9.75], [4.12, 7.92, 11.65], [4.18, 1.18, 11.94], [2.62, 6.2, 12.5], [2.61, 2.86, 12.72], [1.81, 10.65, 12.77], [4.01, 4.59, 13.73], [0.4, 8.92, 13.77], [0.52, 0.13, 13.99], [1.97, 7.25, 14.55], [2.02, 1.86, 14.84], [2.17, 10.26, 16.64], [2.23, 4.88, 16.93], [3.68, 11.99, 17.49], [3.8, 3.2, 17.71], [0.18, 7.53, 17.76], [2.39, 1.47, 18.72], [1.59, 9.26, 18.76], [1.58, 5.93, 18.98], [0.02, 10.94, 19.54], [0.07, 4.2, 19.83], [4.12, 7.92, 21.64], [4.18, 1.18, 21.92], [2.62, 6.2, 22.48], [2.61, 2.86, 22.7], [1.81, 10.65, 22.75], [4.01, 4.59, 23.71], [0.4, 8.92, 23.75], [0.52, 0.13, 23.97], [1.97, 7.25, 24.54], [2.02, 1.86, 24.82], [2.35, 10.33, 26.76], [2.34, 4.88, 26.9], [3.88, 11.93, 27.56], [3.88, 3.27, 27.71], [0.34, 7.61, 27.99], [2.46, 1.5, 28.44], [1.8, 9.26, 29.07], [1.78, 5.91, 29.01], [0.03, 10.85, 29.85], [0.21, 4.31, 30.04], [0.27, 0.42, 53.03], [2.42, 1.7, 53.81], [2.38, 2.97, 51.46], [0.23, 4.51, 51.33], [0.15, 12.1, 49.18], [2.41, 1.51, 49.22], [2.39, 3.0, 47.03], [0.23, 4.52, 47.03], [0.15, 12.09, 44.86], [2.41, 1.49, 44.86], [2.39, 3.0, 42.69], [0.23, 4.52, 42.69], [0.15, 12.09, 40.52], [2.41, 1.49, 40.52], [2.39, 3.0, 38.35], [0.23, 4.52, 38.35], [0.13, 12.07, 36.16], [2.39, 1.47, 36.19], [2.39, 2.95, 34.01], [0.22, 4.5, 34.07], [0.43, 0.29, 31.99], [2.57, 1.77, 31.68], [0.21, 6.49, 53.03], [2.36, 7.77, 53.81], [2.33, 9.03, 51.46], [0.17, 10.57, 51.33], [0.2, 6.04, 49.18], [2.35, 7.57, 49.22], [2.33, 9.06, 47.03], [0.17, 10.58, 47.03], [0.21, 6.03, 44.86], [2.35, 7.55, 44.86], [2.33, 9.06, 42.69], [0.17, 10.58, 42.69], [0.21, 6.03, 40.52], [2.35, 7.55, 40.52], [2.33, 9.06, 38.35], [0.17, 10.58, 38.35], [0.23, 6.06, 36.19], [2.38, 7.58, 36.16], [2.32, 9.06, 33.96], [0.18, 10.6, 33.94], [0.02, 6.13, 32.01], [2.19, 7.64, 31.68]], "largest_force_eV_per_A": 0.052}, "run_times": ["structure search with the learned potential PET-MAD and D3 (94 atoms): 201 s on 16 vCPUs (AMD EPYC).", "r²SCAN+rVV10 potentials and edges of a bulk crystal in our DFT code, 2 runs (2 to 20 atoms): 4 to 7 s each on 16 vCPUs (AMD EPYC).", "HSE06 band edges of a bulk crystal in our DFT code, 2 runs (2 to 20 atoms): 8 to 35 s each on 16 vCPUs (AMD EPYC).", "r²SCAN+rVV10 relaxation of a slab in our DFT code, 3 runs (44 to 94 atoms): 29 to 170 s each on 16 vCPUs (AMD EPYC).", "r²SCAN+rVV10 single point of a slab in our DFT code, 3 runs (44 to 94 atoms): 53 to 156 s each on 16 vCPUs (AMD EPYC, Intel Xeon)."]}